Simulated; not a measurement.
{"formula": "Zr3NiAl2C", "space_group": "Fd-3m", "property": "plasma frequency and Fermi velocity", "method": {"name": "r²SCAN", "program": "The DFT code and BoltzTraP2 26.3.1", "known_error": "In our tests on 28 metals, its plasma frequencies missed the measured ones by 13% in the median and were mostly too high, most of all in the magnets Fe and FeSn, at 1.7 and 2.6 times the measured."}, "notes": ["BoltzTraP2 interpolated the bands from 897 irreducible k-points. The sums over the Fermi surface are at 300 K, without spin–orbit coupling. The plasma frequency is Drude's, unscreened. All electrons are taken to have one mean free path λ, which isn't calculated. Correlations that make electrons heavier are left out."], "values": {"plasma_frequency_eV": 1.31, "rms_fermi_velocity_1e5_m_per_s": 1.52, "resistivity_times_mean_free_path_1e-16_ohm_m2": 49.5}, "structure": {"origin_choice": 2, "cell": {"a": 12.118}, "sites": [["Zr", "48f", 0.4312, 0.125, 0.125], ["Ni", "16c", 0, 0, 0], ["Al", "32e", 0.2035, 0.2035, 0.2035], ["C", "16d", 0.5, 0.5, 0.5]], "relaxed_in": "r²SCAN", "starting_structure": "a guess, made by putting other elements into another crystal's structure, and relaxing or resizing it with learned potentials"}, "ground_state": {"method": "r²SCAN", "program": "dft", "energy_above_hull_meV_per_atom": 0, "magnetic_order": "none"}, "notes_on_the_results": {"notes": ["On their own k-mesh, these sums have 0.45 states per eV and atom at the Fermi level."]}, "run_times": {"this_property": ["r²SCAN single point with band energies, 12 runs (28 atoms, 5×5×5 k-mesh): from 7 s (bands at 29 k-points) to 65 s (bands at 320 k-points) on 16 vCPUs, summing to 9.2 min.", "BoltzTraP2, band interpolation and Boltzmann transport, 6 runs (28 atoms): from 2 s (9 bands, 16 irreducible k-points) to 21 s (9 bands, 897 irreducible k-points) on 4 vCPUs (AMD EPYC), summing to 37 s.", "Together these used 2.5 vCPU-hours."]}}